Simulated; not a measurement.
{"material": "Fm-3m PbSe(110) on F-43m GaN(110)", "family": "junctions of semiconductors and insulators", "design": {"substrate": "GaN F-43m", "film": "PbSe", "fit": 1}, "method": "One abrupt interface between two stoichiometric slabs in vacuum, at 0 K, with the film strained to the substrate. Indices are on the axes of each space group's standard setting. Each crystal was relaxed beforehand in r²SCAN+rVV10 in VASP. The learned potential PET-MAD ranked its faces and endings, and with D3 chose the arrangement, and but for magnetic metals and some other magnets set the film's thinning and inner displacements and each slab's far face, which DFT holds as they are. r²SCAN+rVV10 in our DFT code (PAW, 480 eV, dipole correction) relaxed up to 6 Å on each side of the interface, and the same atoms of each slab alone, for up to three pairs of endings. The values are those of the pair with the highest work of separation less the cost of its two cuts, which is the potential's. Band edges are those of the unstrained bulk crystals in HSE06, plus any spin–orbit shift, lined up by the atoms' potentials in each slab's middle, and followed to the interface along any field there. The spin–orbit shifts of PbSe are HSE06's own, on that build. They're how far the whole zone's edges move, against the mean potential, when the coupling is turned on. The spin–orbit shifts of GaN are from r²SCAN in VASP.", "check_against_measurements": {"summary": "The valence offsets were compared with published measurements on 103 pairs, whatever face was measured, and the conduction offsets on 40, many of them derived from measured gaps. They were 0.91 and 0.93 eV off (root mean square). Half of the valence offsets were within 0.38 eV, but 19 missed by over 1 eV, and the worst by 3.9 eV. Sorted afterwards, those with a face that is said to be made neutral by a partly filled plane, or with a warning of a field, did no better than predicting no change, and those with a gap of over 6 eV were about 1.2 eV off. The work and the dipole are unchecked. About a fifth of the library was added after this comparison: most of its magnets, ordered alloys and semimetals, every crystal of over 24 atoms, and those with Pr, Nd or a noble gas.", "properties": {"valence offset": {"bar": "missed, with a mean error in a change of 0.92 eV, against a bar of 0.35 and 1.76 for predicting no change", "least_change_taken_as_resolved": "0.95 eV"}, "conduction offset": {"bar": "missed, with a mean error in a change of 0.70 eV, against a bar of 0.35 and 1.42 for predicting no change", "least_change_taken_as_resolved": "0.95 eV"}}}, "known_limit": "Our DFT code often warns that a k-mesh, which is shifted off Γ, lacks the crystal's symmetry. For 107 bulk crystals with that warning, the HSE06 gaps were within 0.1 eV of VASP's. Its effect on the slabs is untested.", "warnings": ["Nothing tests how far the two crystals would react in time, or whether this interface could be grown. Other faces, endings or oxygen contents can give very different values."], "caution": "Some of these results are doubtful; see the notes after them.", "substrate": {"formula": "GaN", "space_group": "F-43m", "lattice_lengths_A": [4.497, 4.497, 4.497], "face": "(110)", "cells_in_the_ending": 1, "outer_planes_before_relaxing": "GaN, GaN at 1.6 Å", "on_the_relaxed_bare_face": "each element's outermost atom lies at a depth of 0.0 Å for N and 0.2 Å for Ga", "hse06_gap_eV": 3.0, "r2scan_rvv10_gap_without_spin_orbit_coupling_eV": 2.14, "spin_orbit_coupling_included": true, "bare_ionisation_energy_eV": 6.66, "bare_electron_affinity_eV": 3.66}, "film": {"formula": "PbSe", "space_group": "Fm-3m", "lattice_lengths_A": [6.145, 6.145, 6.145], "face": "(110)", "cells_in_the_ending": 1, "outer_planes_before_relaxing": "PbSe, PbSe at 2.2 Å", "on_the_relaxed_bare_face": "each element's outermost atom lies at a depth of 0.0 Å for Se and 0.0 Å for Pb", "note": "The lattice lengths are the unstrained crystal's, and the bare levels the strained film's.", "hse06_gap_eV": 0.15, "r2scan_rvv10_gap_without_spin_orbit_coupling_eV": 0.57, "spin_orbit_coupling_included": true, "bare_ionisation_energy_eV": 4.7, "bare_electron_affinity_eV": 4.55}, "fit": "1 cell of PbSe(110) on 2 of GaN(110), with [1-10] along [001], in 28.6 Å² and 70 atoms; the film is strained by +3.5% and +3.5% in the plane and −2.9% along its normal", "values": {"valence_offset_eV": 1.57, "conduction_offset_eV": -1.28, "work_of_separation_J_per_m2": 1.23, "shortest_distance_across_A": 2.43, "interface_dipole_eV": -0.39, "alignment": "straddling (type I), with the lower conduction edge in PbSe and the higher valence edge in PbSe"}, "standard_errors": {}, "definitions": {"valence_offset_eV": "The film's valence edge less the substrate's.", "conduction_offset_eV": "The film's conduction edge less the substrate's.", "work_of_separation_J_per_m2": "The energy to part the interface into two relaxed slabs, with the film still strained.", "shortest_distance_across_A": "The shortest distance between an atom of the substrate and one of the film.", "interface_dipole_eV": "How far joining raises the film's levels against the substrate's, from where a common vacuum level puts them."}, "search": ["the learned potential PET-MAD, with D3's dispersion, relaxed 32 placings, and has a work of separation of 1.20 J/m² for this one", "GaN ends, before relaxing and in one cell of its face, in GaN, GaN at 1.6 Å", "PbSe ends, before relaxing and in one cell of its face, in PbSe, PbSe at 2.2 Å"], "other_endings": [], "bonding": "shortest distance across 2.43 Å (Pb–N, the film's atom first); contacts within 1.17 times their covalent radii and 0.7 Å of both atoms' shortest: Pb–N 3.5 per nm² at 2.43 Å, Se–Ga 3.5 per nm² at 2.45 Å, Pb–Ga 3.5 per nm² at 2.94 Å", "structure": {"cell_A": [[0.0, 4.497, 0.0], [-6.359, 0.0, 0.0], [0.0, 0.0, 53.76]], "symbols": "Ga N Ga N Ga N Ga N Ga N Ga N Ga N Ga N Ga N Ga N Ga N Ga N Ga N Ga N Ga N Ga N Ga N Ga N Ga N Ga N Ga N Ga N Ga N Ga N Pb Se Pb Se Pb Se Pb Se Pb Se Pb Se Pb Se Pb Se Pb Se Pb Se Pb Se", "substrate_atoms": 48, "positions_from_the_learned_potential_A": [[-1.59, 2.47, 6.88], [-6.36, 3.36, 6.66], [-3.18, 0.02, 8.21], [-1.59, 1.12, 8.25], [-1.59, 2.26, 9.87], [-3.18, 3.38, 9.84], [-3.18, 0.0, 11.43], [-1.59, 1.12, 11.43], [-1.59, 2.25, 13.02], [-3.18, 3.37, 13.02], [-0.0, 0.0, 14.61], [-1.59, 1.12, 14.61], [-1.59, 2.25, 16.2], [-0.0, 3.37, 16.2], [-3.18, 0.0, 17.79], [-1.59, 1.12, 17.79], [-1.58, 2.25, 19.37], [-3.18, 3.36, 19.36], [-3.18, 0.01, 20.91], [-1.59, 1.13, 20.96], [-1.56, 2.25, 22.57], [-3.19, 3.33, 22.49], [-3.14, 0.14, 23.85], [-1.62, 1.14, 24.13], [-4.77, 2.47, 6.88], [-3.18, 3.36, 6.66], [-6.36, 0.02, 8.21], [-4.77, 1.12, 8.25], [-4.77, 2.26, 9.87], [-6.36, 3.38, 9.84], [0.0, 0.0, 11.43], [-4.77, 1.12, 11.43], [-4.77, 2.25, 13.02], [0.0, 3.37, 13.02], [-3.18, 0.0, 14.61], [-4.77, 1.12, 14.61], [-4.77, 2.25, 16.2], [-3.18, 3.37, 16.2], [0.0, 0.0, 17.79], [-4.77, 1.12, 17.79], [-4.78, 2.25, 19.37], [-0.0, 3.37, 19.39], [-0.0, 4.5, 20.97], [-4.78, 1.12, 20.97], [-4.8, 2.26, 22.55], [-6.35, 3.4, 22.6], [-0.03, 0.11, 24.18], [-4.73, 1.11, 24.16], [-3.25, 3.3, 47.07], [-0.48, 3.31, 47.1], [-0.31, 1.05, 45.23], [-3.54, 1.06, 45.22], [-3.59, 3.3, 42.87], [-0.09, 3.3, 42.87], [-0.24, 1.05, 40.84], [-3.42, 1.05, 40.84], [-3.42, 3.3, 38.73], [-0.24, 3.3, 38.73], [-0.24, 1.05, 36.62], [-3.42, 1.05, 36.62], [-3.42, 3.3, 34.51], [-0.24, 3.3, 34.51], [-0.24, 1.05, 32.41], [-3.42, 1.05, 32.41], [-3.54, 3.12, 30.25], [-0.13, 3.32, 30.36], [-0.26, 0.86, 28.18], [-3.54, 0.96, 28.1], [-3.78, 2.55, 25.85], [-0.17, 3.29, 26.25]], "relaxed_positions_A": [[-1.59, 2.47, 6.88], [-6.36, 3.36, 6.66], [-3.18, 0.02, 8.21], [-1.59, 1.12, 8.25], [-1.59, 2.26, 9.87], [-3.18, 3.38, 9.84], [-3.18, 0.0, 11.43], [-1.59, 1.12, 11.43], [-1.59, 2.25, 13.02], [-3.18, 3.37, 13.02], [0.0, 0.0, 14.61], [-1.59, 1.12, 14.61], [-1.59, 2.25, 16.2], [0.0, 3.37, 16.2], [-3.18, 0.0, 17.79], [-1.59, 1.12, 17.79], [-1.58, 2.25, 19.38], [-3.18, 3.36, 19.37], [-3.18, 0.01, 20.92], [-1.58, 1.13, 20.96], [-1.56, 2.25, 22.58], [-3.19, 3.33, 22.49], [-3.15, 0.12, 23.87], [-1.63, 1.13, 24.13], [-4.77, 2.47, 6.88], [-3.18, 3.36, 6.66], [-6.36, 0.02, 8.21], [-4.77, 1.12, 8.25], [-4.77, 2.26, 9.87], [-6.36, 3.38, 9.84], [0.0, 0.0, 11.43], [-4.77, 1.12, 11.43], [-4.77, 2.25, 13.02], [0.0, 3.37, 13.02], [-3.18, 0.0, 14.61], [-4.77, 1.12, 14.61], [-4.77, 2.25, 16.2], [-3.18, 3.37, 16.2], [0.0, 0.0, 17.79], [-4.77, 1.12, 17.79], [-4.78, 2.25, 19.38], [0.0, 3.37, 19.39], [-0.0, 4.49, 20.98], [-4.78, 1.12, 20.97], [-4.8, 2.25, 22.56], [-6.35, 3.4, 22.61], [-0.03, 0.11, 24.2], [-4.73, 1.12, 24.17], [-3.26, 3.3, 47.09], [-0.49, 3.3, 47.12], [-0.31, 1.05, 45.25], [-3.54, 1.05, 45.24], [-3.6, 3.29, 42.89], [-0.1, 3.3, 42.89], [-0.25, 1.05, 40.85], [-3.43, 1.05, 40.85], [-3.43, 3.3, 38.75], [-0.25, 3.3, 38.75], [-0.25, 1.05, 36.64], [-3.43, 1.05, 36.64], [-3.43, 3.3, 34.53], [-0.25, 3.3, 34.53], [-0.25, 1.05, 32.42], [-3.43, 1.05, 32.42], [-3.55, 3.11, 30.27], [-0.15, 3.32, 30.36], [-0.3, 0.86, 28.19], [-3.5, 0.97, 28.11], [-3.76, 2.56, 25.87], [-0.16, 3.29, 26.26]], "largest_force_eV_per_A": 0.072}, "notes_on_the_results": {"warnings": ["Spin–orbit coupling may close or invert PbSe's gap, so its edges may be out by a few tenths of an eV.", "The comparison with measurements had no search of the whole zone, and took every spin–orbit shift from r²SCAN, so it doesn't test how the edges of PbSe are found here."]}, "run_times": ["structure search with the learned potential PET-MAD and D3 (70 atoms): 144 s on 16 vCPUs (Intel Xeon).", "r²SCAN+rVV10 potentials and edges of a bulk crystal in our DFT code, 2 runs (2 atoms): 4 to 6 s each on 16 vCPUs (AMD EPYC).", "HSE06 band edges of a bulk crystal in our DFT code, 2 runs (2 atoms): 4 to 6 s each on 16 vCPUs (AMD EPYC).", "r²SCAN+rVV10 relaxation of a slab in our DFT code, 3 runs (22 to 70 atoms): 62 to 164 s each on 16 vCPUs (AMD EPYC, Intel Xeon).", "r²SCAN+rVV10 single point of a slab in our DFT code, 3 runs (22 to 70 atoms): 24 to 97 s each on 16 vCPUs (AMD EPYC).", "HSE06 band edges of GaN, at listed points and over the zone, in our DFT code (2 atoms): 10 s on 16 vCPUs (Intel Xeon).", "HSE06 band edges of PbSe, at listed points and over the zone, in our DFT code (2 atoms): 9 s on 16 vCPUs (Intel Xeon).", "HSE06 band edges of PbSe over the zone, without and with spin–orbit coupling, each started from r²SCAN, in our DFT code (2 atoms): 41 s on 16 vCPUs (Intel Xeon)."]}